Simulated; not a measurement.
{"material": "F-43m CdTe(110) on P-4m2 CdZnTe₂(100) [zincblende (110)]", "family": "junctions of semiconductors and insulators", "design": {"substrate": "CdZnTe2", "film": "CdTe", "fit": 1}, "method": "One abrupt interface between two stoichiometric slabs in vacuum, at 0 K, with the film strained to the substrate. Indices are on the axes of each space group's standard setting. Each crystal was relaxed beforehand in r²SCAN+rVV10 in VASP. The learned potential PET-MAD ranked its faces and endings, and with D3 chose the arrangement, and but for magnetic metals and some other magnets set the film's thinning and inner displacements and each slab's far face, which DFT holds as they are. r²SCAN+rVV10 in our DFT code (PAW, 480 eV, dipole correction) relaxed up to 6 Å on each side of the interface, and the same atoms of each slab alone, for up to three pairs of endings. The values are those of the pair with the highest work of separation less the cost of its two cuts, which is the potential's less what the bare slabs gain in DFT. Band edges are those of the unstrained bulk crystals in HSE06, plus any spin–orbit shift from r²SCAN in VASP, lined up by the atoms' potentials in each slab's middle, and followed to the interface along any field there.", "check_against_measurements": {"summary": "The valence offsets were compared with published measurements on 103 pairs, whatever face was measured, and the conduction offsets on 40, many of them derived from measured gaps. They were 0.91 and 0.93 eV off (root mean square). Half of the valence offsets were within 0.38 eV, but 19 missed by over 1 eV, and the worst by 3.9 eV. Sorted afterwards, those with a face that is said to be made neutral by a partly filled plane, or with a warning of a field, did no better than predicting no change, and those with a gap of over 6 eV were about 1.2 eV off. The work and the dipole are unchecked. About a fifth of the library was added after this comparison: most of its magnets, ordered alloys and semimetals, every crystal of over 24 atoms, and those with Pr, Nd or a noble gas.", "properties": {"valence offset": {"bar": "missed, with a mean error in a change of 0.92 eV, against a bar of 0.35 and 1.76 for predicting no change", "least_change_taken_as_resolved": "0.95 eV"}, "conduction offset": {"bar": "missed, with a mean error in a change of 0.70 eV, against a bar of 0.35 and 1.42 for predicting no change", "least_change_taken_as_resolved": "0.95 eV"}}}, "known_limit": "Our DFT code often warns that a k-mesh, which is shifted off Γ, lacks the crystal's symmetry. For 107 bulk crystals with that warning, the HSE06 gaps were within 0.1 eV of VASP's. Its effect on the slabs is untested.", "warnings": ["Under this face, CdZnTe₂'s ordered cell has planes with unlike shares of Cd and Zn, where a random alloy's are alike. So its bare levels and the values belong to this ordering and ending, and needn't be the alloy's.", "CdZnTe₂ is a small ordered cell, which stands for a crystal whose mixed atoms are usually disordered. Its gap and band edges may differ from a random one's by a few tenths of an eV.", "Nothing tests how far the two crystals would react in time, or whether this interface could be grown. Other faces, endings or oxygen contents can give very different values."], "substrate": {"formula": "CdZnTe2", "space_group": "P-4m2", "lattice_lengths_A": [4.431, 4.431, 6.381], "face": "(100)", "cells_in_the_ending": 1, "outer_planes_before_relaxing": "ZnTe, CdTe at 2.2 Å", "on_the_relaxed_bare_face": "each element's outermost atom lies at a depth of 0.0 Å for Te, 0.8 Å for Zn and 2.3 Å for Cd", "hse06_gap_eV": 1.53, "r2scan_rvv10_gap_without_spin_orbit_coupling_eV": 1.36, "spin_orbit_coupling_included": true, "bare_ionisation_energy_eV": 5.42, "bare_electron_affinity_eV": 3.89}, "film": {"formula": "CdTe", "space_group": "F-43m", "lattice_lengths_A": [6.527, 6.527, 6.527], "face": "(110)", "cells_in_the_ending": 1, "outer_planes_before_relaxing": "CdTe, CdTe at 2.3 Å", "on_the_relaxed_bare_face": "each element's outermost atom lies at a depth of 0.0 Å for Te and 0.9 Å for Cd", "note": "The lattice lengths are the unstrained crystal's, and the bare levels the strained film's.", "hse06_gap_eV": 1.29, "r2scan_rvv10_gap_without_spin_orbit_coupling_eV": 1.17, "spin_orbit_coupling_included": true, "bare_ionisation_energy_eV": 5.38, "bare_electron_affinity_eV": 4.09}, "fit": "1 cell of CdTe(110) on 1 of CdZnTe₂(100), with [1-10] along [010], in 28.3 Å² and 40 atoms; the film is strained by −2.2% and −4.0% in the plane and +3.1% along its normal", "values": {"valence_offset_eV": -0.07, "conduction_offset_eV": -0.31, "work_of_separation_J_per_m2": 0.79, "shortest_distance_across_A": 2.64, "interface_dipole_eV": -0.11, "alignment": "between types I and II, as the two valence edges are nearly level"}, "standard_errors": {"work_of_separation_J_per_m2": 0.01, "valence_offset_eV": 0.01, "conduction_offset_eV": 0.01, "interface_dipole_eV": 0.04, "shortest_distance_across_A": 0.08}, "definitions": {"valence_offset_eV": "The film's valence edge less the substrate's.", "conduction_offset_eV": "The film's conduction edge less the substrate's.", "work_of_separation_J_per_m2": "The energy to part the interface into two relaxed slabs, with the film still strained.", "shortest_distance_across_A": "The shortest distance between an atom of the substrate and one of the film.", "interface_dipole_eV": "How far joining raises the film's levels against the substrate's, from where a common vacuum level puts them.", "standard_errors": "Rough allowances for tied endings, a field in a slab, charge in r²SCAN's bands or a semimetal's gap on the k-mesh. They aren't statistical, and leave out the method's own error."}, "search": ["the learned potential PET-MAD, with D3's dispersion, relaxed 32 placings of 2 pairs of endings, and has a work of separation of 0.85 J/m² for this one", "CdZnTe₂ ends, before relaxing and in one cell of its face, in ZnTe, CdTe at 2.2 Å", "CdTe ends, before relaxing and in one cell of its face, in CdTe, CdTe at 2.3 Å", "CdZnTe₂'s indices are on its ordered cell's axes, and its (100) is the (110) face of its parent zincblende"], "other_endings": ["in the same DFT with CdZnTe₂ ending in CdTe, ZnTe at 2.2 Å, which ranks 0.01 J/m² behind: valence offset −0.10 eV, conduction offset −0.34 eV, dipole −0.04 eV and work of separation 0.78 J/m², with a bare ionisation energy of 5.32 eV for CdZnTe₂ and Te–Cd nearest across (its joined cell's furthest atom, of Te, moved 0.08 Å)", "another pair of endings ties with the first, in this ranking or in the potential's alone, so its values could have come first"], "bonding": "shortest distance across 2.64 Å (Te–Zn, the film's atom first); contacts within 1.17 times their covalent radii and 0.7 Å of both atoms' shortest: Te–Zn 3.5 per nm² at 2.64 Å, Cd–Te 3.5 per nm² at 2.81 Å", "structure": {"cell_A": [[4.431, 0.0, 0.0], [0.0, 6.381, 0.0], [0.0, 0.0, 57.6]], "symbols": "Cd Te Zn Te Cd Te Zn Te Cd Te Zn Te Cd Te Zn Te Cd Te Zn Te Cd Te Cd Te Cd Te Cd Te Cd Te Cd Te Cd Te Cd Te Cd Te Cd Te", "substrate_atoms": 20, "positions_from_the_learned_potential_A": [[4.43, 5.92, 7.58], [2.21, 4.46, 6.86], [2.21, 3.23, 9.16], [4.43, 1.75, 9.22], [0.0, 0.0, 11.43], [2.22, 4.65, 11.43], [2.22, 3.19, 13.64], [0.0, 1.73, 13.64], [0.0, 0.0, 15.86], [2.22, 4.65, 15.86], [2.22, 3.19, 18.07], [0.0, 1.73, 18.07], [0.0, 0.0, 20.29], [2.22, 4.65, 20.29], [2.2, 3.18, 22.49], [4.42, 1.73, 22.5], [4.41, 0.01, 24.72], [2.2, 4.66, 24.68], [2.19, 3.2, 26.88], [4.4, 1.74, 26.93], [2.16, 2.71, 49.89], [4.37, 1.32, 50.74], [4.37, 0.1, 48.23], [2.16, 4.76, 48.06], [2.16, 3.19, 45.75], [4.37, 1.5, 45.75], [4.37, 6.38, 43.37], [2.16, 4.69, 43.37], [2.16, 3.19, 40.99], [4.37, 1.5, 40.99], [4.37, 6.38, 38.61], [2.16, 4.69, 38.61], [2.16, 3.19, 36.23], [4.37, 1.5, 36.23], [4.37, 6.38, 33.85], [2.16, 4.69, 33.85], [2.17, 3.22, 31.45], [4.39, 1.52, 31.5], [4.4, 0.01, 29.14], [2.18, 4.69, 29.06]], "relaxed_positions_A": [[4.43, 5.92, 7.58], [2.21, 4.46, 6.86], [2.21, 3.23, 9.16], [4.43, 1.75, 9.22], [0.0, 0.0, 11.43], [2.22, 4.65, 11.43], [2.22, 3.19, 13.64], [0.0, 1.73, 13.64], [0.0, 0.0, 15.86], [2.22, 4.65, 15.86], [2.22, 3.19, 18.07], [0.0, 1.73, 18.07], [0.0, 0.0, 20.29], [2.22, 4.65, 20.29], [2.2, 3.18, 22.49], [4.42, 1.73, 22.5], [4.41, 0.01, 24.72], [2.2, 4.66, 24.68], [2.19, 3.2, 26.88], [4.4, 1.74, 26.93], [2.16, 2.71, 49.89], [4.37, 1.32, 50.74], [4.37, 0.1, 48.23], [2.16, 4.76, 48.06], [2.16, 3.19, 45.75], [4.37, 1.5, 45.75], [4.37, 6.38, 43.37], [2.16, 4.69, 43.37], [2.16, 3.19, 40.99], [4.37, 1.5, 40.99], [4.37, 6.38, 38.61], [2.16, 4.69, 38.61], [2.16, 3.19, 36.23], [4.37, 1.5, 36.23], [4.37, 6.38, 33.85], [2.16, 4.69, 33.85], [2.17, 3.22, 31.45], [4.39, 1.52, 31.5], [4.4, 0.01, 29.14], [2.18, 4.69, 29.06]], "largest_force_eV_per_A": 0.031}, "run_times": ["structure search with the learned potential PET-MAD and D3 (40 atoms): 145 s on 16 vCPUs (Intel Xeon).", "r²SCAN+rVV10 potentials and edges of a bulk crystal in our DFT code, 2 runs (2 to 4 atoms): 4 to 5 s each on 16 vCPUs (AMD EPYC).", "HSE06 band edges of a bulk crystal in our DFT code, 2 runs (2 to 4 atoms): 8 to 9 s each on 16 vCPUs (AMD EPYC).", "r²SCAN+rVV10 relaxation of a slab in our DFT code, 5 runs (20 to 40 atoms): 30 to 45 s each on 16 vCPUs (AMD EPYC, Intel Xeon).", "r²SCAN+rVV10 single point of a slab in our DFT code, 5 runs (20 to 40 atoms): 17 to 74 s each on 16 vCPUs (AMD EPYC, Intel Xeon)."]}